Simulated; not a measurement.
{"material": "Pa-3 SrN₂O₆(100) on P-3m1 Sm₂O₂S(01-11)", "family": "junctions of semiconductors and insulators", "design": {"substrate": "Sm2O2S", "film": "SrN2O6", "fit": 1}, "method": "One abrupt interface between two stoichiometric slabs in vacuum, at 0 K, with the film strained to the substrate. Indices are on the axes of each space group's standard setting. Each crystal was relaxed beforehand in r²SCAN+rVV10 in VASP. The learned potential PET-MAD ranked its faces and endings, and with D3 chose the arrangement, and but for magnetic metals and some other magnets set the film's thinning and inner displacements and each slab's far face, which DFT holds as they are. r²SCAN+rVV10 in our DFT code (PAW, 480 eV, dipole correction) relaxed up to 6 Å on each side of the interface, and the same atoms of each slab alone, for up to three pairs of endings. The values are those of the pair with the highest work of separation less the cost of its two cuts, which is the potential's less what the bare slabs gain in DFT. Band edges are those of the unstrained bulk crystals in HSE06, plus any spin–orbit shift from r²SCAN in VASP, lined up by the atoms' potentials in each slab's middle, and followed to the interface along any field there.", "check_against_measurements": {"summary": "The valence offsets were compared with published measurements on 103 pairs, whatever face was measured, and the conduction offsets on 40, many of them derived from measured gaps. They were 0.91 and 0.93 eV off (root mean square). Half of the valence offsets were within 0.38 eV, but 19 missed by over 1 eV, and the worst by 3.9 eV. Sorted afterwards, those with a face that is said to be made neutral by a partly filled plane, or with a warning of a field, did no better than predicting no change, and those with a gap of over 6 eV were about 1.2 eV off. The work and the dipole are unchecked. About a fifth of the library was added after this comparison: most of its magnets, ordered alloys and semimetals, every crystal of over 24 atoms, and those with Pr, Nd or a noble gas.", "properties": {"valence offset": {"bar": "missed, with a mean error in a change of 0.92 eV, against a bar of 0.35 and 1.76 for predicting no change", "least_change_taken_as_resolved": "0.95 eV"}, "conduction offset": {"bar": "missed, with a mean error in a change of 0.70 eV, against a bar of 0.35 and 1.42 for predicting no change", "least_change_taken_as_resolved": "0.95 eV"}}}, "known_limit": "Where our DFT code holds a lanthanide's 4f shell in the core, it uses pslibrary's PAW files with an added f projector. That projector was set by agreement with VASP, so a repeat in VASP isn't wholly independent.", "warnings": ["The 4f electrons of Sm are held in the core, as for a trivalent atom, by pslibrary's PAW files with an added f projector that was set by agreement with VASP.", "Only those faces of SrN₂O₆ that have small cells were tried, so it may have one of lower energy.", "Nothing tests how far the two crystals would react in time, or whether this interface could be grown. Other faces, endings or oxygen contents can give very different values."], "caution": "Some of these results are doubtful; see the notes after them.", "substrate": {"formula": "Sm2O2S", "space_group": "P-3m1", "lattice_lengths_A": [3.892, 3.892, 6.72], "face": "(01-11)", "cells_in_the_ending": 1, "outer_planes_before_relaxing": "O, SmS at 0.8 Å, Sm at 1.0 Å, O at 1.8 Å", "on_the_relaxed_bare_face": "each element's outermost atom lies at a depth of 0.0 Å for O, 0.6 Å for Sm and 0.6 Å for S", "hse06_gap_eV": 3.93, "r2scan_rvv10_gap_without_spin_orbit_coupling_eV": 3.23, "spin_orbit_coupling_included": true, "bare_ionisation_energy_eV": 5.82, "bare_electron_affinity_eV": 1.89}, "film": {"formula": "SrN2O6", "space_group": "Pa-3", "lattice_lengths_A": [7.684, 7.684, 7.684], "face": "(100)", "cells_in_the_ending": 1, "outer_planes_before_relaxing": "O₄, N₂ at 0.5 Å, Sr₂O₂ at 1.7 Å, O₂ at 1.9 Å", "on_the_relaxed_bare_face": "each element's outermost atom lies at a depth of 0.0 Å for O, 0.6 Å for N and 1.9 Å for Sr", "note": "The lattice lengths are the unstrained crystal's, and the bare levels the strained film's.", "hse06_gap_eV": 5.78, "r2scan_rvv10_gap_without_spin_orbit_coupling_eV": 4.31, "spin_orbit_coupling_included": true, "bare_ionisation_energy_eV": 9.65, "bare_electron_affinity_eV": 3.87}, "fit": "2 cells of SrN₂O₆(100) on 4 of Sm₂O₂S(01-11), with [010] along [2-1-10], in 117.0 Å² and 300 atoms; the film is strained by +1.3% and −2.2% in the plane and +1.4% along its normal", "values": {"valence_offset_eV": -3.16, "conduction_offset_eV": -1.31, "work_of_separation_J_per_m2": 0.49, "shortest_distance_across_A": 2.49, "interface_dipole_eV": 0.67, "alignment": "staggered (type II), with the lower conduction edge in SrN₂O₆ and the higher valence edge in Sm₂O₂S"}, "standard_errors": {}, "definitions": {"valence_offset_eV": "The film's valence edge less the substrate's.", "conduction_offset_eV": "The film's conduction edge less the substrate's.", "work_of_separation_J_per_m2": "The energy to part the interface into two relaxed slabs, with the film still strained.", "shortest_distance_across_A": "The shortest distance between an atom of the substrate and one of the film.", "interface_dipole_eV": "How far joining raises the film's levels against the substrate's, from where a common vacuum level puts them."}, "search": ["the learned potential PET-MAD, with D3's dispersion, relaxed 32 placings, and has a work of separation of 0.53 J/m² for this one", "Sm₂O₂S ends, before relaxing and in one cell of its face, in O, SmS at 0.8 Å, Sm at 1.0 Å, O at 1.8 Å", "SrN₂O₆ ends, before relaxing and in one cell of its face, in O₄, N₂ at 0.5 Å, Sr₂O₂ at 1.7 Å, O₂ at 1.9 Å", "the potential has no spin, and was given Y in place of Sm"], "other_endings": [], "bonding": "shortest distance across 2.49 Å (Sr–O, the film's atom first); contacts within 1.17 times their covalent radii and 0.7 Å of both atoms' shortest: Sr–O 0.9 per nm² at 2.49 Å, O–Sm 6.8 per nm² at 2.49–2.97 Å, N–Sm 0.9 per nm² at 3.09 Å, Sr–S 0.9 per nm² at 3.20 Å", "structure": {"cell_A": [[-7.784, 0.0, 0.0], [0.0, -15.036, 0.0], [0.0, 0.0, 50.4]], "symbols": "O Sm S Sm O O Sm S Sm O O Sm S Sm O O Sm S Sm O O Sm S Sm O O Sm S Sm O O Sm S Sm O O Sm S Sm O O Sm S Sm O O Sm S Sm O O Sm S Sm O O Sm S Sm O O Sm S Sm O O Sm S Sm O O Sm S Sm O O Sm S Sm O O Sm S Sm O O Sm S Sm O O Sm S Sm O O Sm S Sm O O Sm S Sm O O Sm S Sm O O Sm S Sm O O Sm S Sm O O O O O N N O O Sr Sr O O N N O O O O O O O O N N O O Sr Sr O O N N O O O O O O O O N N O O Sr Sr O O N N O O O O O O O O N N O O Sr Sr O O N N O O O O O O O O N N O O Sr Sr O O N N O O O O O O O O N N O O Sr Sr O O N N O O O O O O O O N N O O Sr Sr O O N N O O O O O O O O N N O O Sr Sr O O N N O O O O O O O O N N O O Sr Sr O O N N O O O O O O O O N N O O Sr Sr O O N N O O O O", "substrate_atoms": 120, "positions_from_the_learned_potential_A": [[-1.95, -4.25, 6.86], [-3.89, -5.22, 7.4], [-1.94, -7.6, 7.4], [-1.95, -2.24, 7.79], [-3.89, -3.2, 8.46], [-3.89, -5.79, 9.56], [-1.95, -6.81, 10.21], [-1.95, -1.51, 10.44], [-3.89, -3.73, 10.6], [-1.94, -4.73, 11.26], [-1.95, -7.27, 12.41], [-1.95, -0.79, 13.14], [-3.89, -2.98, 13.3], [-1.95, -5.18, 13.46], [-3.89, -6.22, 14.19], [-1.95, -1.26, 15.42], [-3.89, -2.3, 16.16], [-1.95, -4.5, 16.31], [-3.89, -6.69, 16.47], [-3.89, -0.21, 17.2], [-3.89, -2.76, 18.33], [-1.96, -3.75, 19.05], [-3.9, -5.95, 19.18], [-3.89, -0.66, 19.4], [-1.97, -1.69, 20.04], [-1.98, -4.27, 21.2], [-3.95, -5.2, 21.86], [-5.84, -7.46, 22.13], [-1.99, -2.21, 22.27], [-3.97, -3.19, 22.76], [-0.0, -11.77, 6.86], [-1.95, -12.74, 7.4], [-7.78, -0.08, 7.4], [-0.0, -9.75, 7.79], [-1.95, -10.72, 8.46], [-1.94, -13.31, 9.56], [-0.0, -14.33, 10.21], [-0.0, -9.03, 10.44], [-1.94, -11.25, 10.6], [-7.78, -12.24, 11.26], [-0.0, -14.79, 12.41], [-7.78, -8.31, 13.14], [-1.95, -10.5, 13.3], [-0.0, -12.7, 13.46], [-1.95, -13.74, 14.19], [-0.0, -8.78, 15.42], [-1.95, -9.82, 16.16], [-0.0, -12.01, 16.31], [-1.95, -14.21, 16.47], [-1.95, -7.73, 17.2], [-1.93, -10.27, 18.34], [-7.76, -11.26, 19.04], [-1.93, -13.46, 19.19], [-1.94, -8.2, 19.41], [-7.78, -9.21, 20.06], [-7.65, -11.77, 21.21], [-1.9, -12.72, 21.86], [-3.87, -14.89, 22.24], [-7.72, -9.75, 22.26], [-1.93, -10.64, 22.49], [-5.84, -4.25, 6.86], [-0.0, -5.22, 7.4], [-5.84, -7.6, 7.4], [-5.84, -2.24, 7.79], [-0.0, -3.2, 8.46], [-7.78, -5.79, 9.56], [-5.84, -6.81, 10.21], [-5.84, -1.51, 10.44], [-7.78, -3.73, 10.6], [-5.84, -4.73, 11.26], [-5.84, -7.27, 12.41], [-5.84, -0.79, 13.14], [0.0, -2.98, 13.3], [-5.84, -5.18, 13.46], [-7.78, -6.22, 14.19], [-5.84, -1.26, 15.42], [-7.78, -2.3, 16.16], [-5.84, -4.5, 16.31], [-0.0, -6.69, 16.47], [-7.78, -0.21, 17.2], [-0.01, -2.76, 18.34], [-5.85, -3.76, 19.01], [-0.02, -5.97, 19.19], [-0.01, -0.69, 19.4], [-5.81, -1.7, 20.0], [-5.87, -4.27, 21.14], [-0.01, -5.18, 21.93], [-2.05, -7.42, 22.2], [-5.87, -2.2, 22.15], [-0.01, -3.1, 22.69], [-3.89, -11.77, 6.86], [-5.84, -12.74, 7.4], [-3.89, -0.08, 7.4], [-3.89, -9.75, 7.79], [-5.84, -10.72, 8.46], [-5.84, -13.31, 9.56], [-3.89, -14.33, 10.21], [-3.89, -9.03, 10.44], [-5.84, -11.25, 10.6], [-3.89, -12.24, 11.26], [-3.89, -14.79, 12.41], [-3.89, -8.31, 13.14], [-5.84, -10.5, 13.3], [-3.89, -12.7, 13.46], [-5.84, -13.74, 14.19], [-3.89, -8.78, 15.42], [-5.84, -9.82, 16.16], [-3.89, -12.01, 16.31], [-5.84, -14.21, 16.47], [-5.84, -7.73, 17.2], [-5.84, -10.27, 18.33], [-3.9, -11.27, 19.03], [-5.82, -13.49, 19.18], [-5.85, -8.18, 19.41], [-3.9, -9.21, 20.0], [-3.94, -11.78, 21.17], [-5.8, -12.75, 21.95], [-7.73, -15.01, 22.03], [-3.85, -9.69, 22.17], [-5.69, -10.65, 23.0], [-3.94, -7.42, 43.54], [-4.21, -3.65, 43.54], [-5.74, -8.62, 43.27], [-2.41, -4.85, 43.28], [-3.53, -4.47, 42.91], [-4.61, -8.25, 42.91], [-4.01, -4.95, 41.82], [-4.12, -8.73, 41.83], [-5.95, -10.65, 41.6], [-2.2, -6.88, 41.6], [-0.54, -9.16, 41.63], [-7.62, -5.4, 41.64], [-0.97, -9.57, 40.53], [-7.19, -5.82, 40.53], [-6.22, -5.24, 39.98], [-1.94, -9.0, 39.98], [-7.73, -6.79, 39.97], [-0.43, -10.55, 39.97], [-4.33, -10.53, 39.47], [-3.83, -6.76, 39.48], [-2.3, -5.23, 39.42], [-5.86, -8.99, 39.43], [-3.32, -5.77, 38.93], [-4.85, -9.53, 38.92], [-3.81, -5.31, 37.87], [-4.35, -9.07, 37.88], [-6.02, -6.89, 37.74], [-2.13, -10.64, 37.74], [-0.47, -8.45, 37.62], [-7.69, -4.7, 37.61], [-0.94, -8.03, 36.53], [-7.22, -4.28, 36.52], [-1.82, -8.7, 35.95], [-6.34, -4.95, 35.95], [-7.63, -3.21, 36.01], [-0.52, -6.97, 36.01], [-4.43, -6.96, 35.58], [-3.72, -3.21, 35.58], [-5.7, -8.72, 35.65], [-2.44, -4.95, 35.64], [-3.32, -4.28, 35.06], [-4.83, -8.04, 35.06], [-3.79, -4.69, 33.97], [-4.36, -8.46, 33.98], [-6.02, -10.65, 33.85], [-2.13, -6.89, 33.85], [-0.45, -9.07, 33.71], [-7.7, -5.32, 33.72], [-0.92, -9.49, 32.63], [-7.23, -5.73, 32.63], [-6.34, -5.07, 32.06], [-1.8, -8.82, 32.05], [-7.63, -6.8, 32.11], [-0.52, -10.56, 32.11], [-4.42, -10.56, 31.68], [-3.73, -6.8, 31.69], [-2.46, -5.05, 31.76], [-5.7, -8.81, 31.76], [-3.34, -5.72, 31.18], [-4.82, -9.49, 31.17], [-3.81, -5.31, 30.08], [-4.35, -9.07, 30.09], [-6.02, -6.89, 29.96], [-2.13, -10.64, 29.95], [-0.23, -8.7, 29.65], [-0.11, -4.82, 29.78], [-0.83, -8.14, 28.72], [-7.27, -4.26, 28.87], [-1.9, -8.61, 28.24], [-6.13, -4.68, 28.55], [-7.76, -3.3, 28.24], [-0.38, -7.09, 28.23], [-4.4, -6.99, 27.68], [-3.72, -3.25, 27.69], [-5.83, -8.62, 27.54], [-2.24, -4.82, 27.65], [-3.21, -4.25, 27.13], [-4.93, -7.94, 27.04], [-3.69, -4.65, 26.04], [-4.52, -8.2, 25.88], [-5.79, -10.66, 25.71], [-2.12, -6.9, 26.15], [-0.19, -8.52, 25.67], [-7.18, -5.64, 26.12], [-0.91, -9.47, 25.26], [-7.22, -5.51, 24.89], [-6.28, -4.96, 24.27], [-2.14, -9.43, 25.36], [-0.44, -5.89, 24.25], [-0.33, -10.45, 24.72], [-3.94, -14.94, 43.54], [-4.21, -11.17, 43.54], [-5.74, -1.1, 43.27], [-2.41, -12.37, 43.28], [-3.53, -11.99, 42.91], [-4.61, -0.73, 42.91], [-4.01, -12.47, 41.82], [-4.12, -1.22, 41.83], [-5.95, -3.13, 41.6], [-2.2, -14.4, 41.6], [-0.54, -1.64, 41.63], [-7.62, -12.92, 41.64], [-0.97, -2.05, 40.53], [-7.19, -13.33, 40.53], [-6.22, -12.76, 39.98], [-1.94, -1.48, 39.98], [-7.73, -14.3, 39.97], [-0.43, -3.03, 39.97], [-4.33, -3.01, 39.47], [-3.83, -14.28, 39.48], [-2.3, -12.75, 39.42], [-5.86, -1.48, 39.43], [-3.32, -13.29, 38.93], [-4.85, -2.01, 38.92], [-3.81, -12.83, 37.87], [-4.35, -1.55, 37.88], [-6.02, -14.4, 37.74], [-2.13, -3.12, 37.74], [-0.47, -0.94, 37.62], [-7.69, -12.21, 37.61], [-0.94, -0.52, 36.53], [-7.22, -11.8, 36.52], [-1.82, -1.18, 35.95], [-6.34, -12.47, 35.95], [-7.63, -10.73, 36.01], [-0.52, -14.49, 36.01], [-4.43, -14.48, 35.58], [-3.72, -10.72, 35.58], [-5.7, -1.2, 35.65], [-2.44, -12.47, 35.64], [-3.32, -11.8, 35.06], [-4.83, -0.52, 35.06], [-3.79, -12.21, 33.97], [-4.36, -0.94, 33.98], [-6.02, -3.13, 33.85], [-2.13, -14.41, 33.85], [-0.45, -1.55, 33.71], [-7.7, -12.84, 33.72], [-0.92, -1.97, 32.63], [-7.23, -13.25, 32.63], [-6.34, -12.58, 32.06], [-1.8, -1.3, 32.05], [-7.63, -14.32, 32.11], [-0.52, -3.04, 32.11], [-4.42, -3.04, 31.68], [-3.73, -14.32, 31.69], [-2.46, -12.57, 31.76], [-5.7, -1.3, 31.76], [-3.34, -13.24, 31.18], [-4.82, -1.97, 31.17], [-3.81, -12.83, 30.08], [-4.35, -1.55, 30.09], [-6.02, -14.4, 29.96], [-2.13, -3.12, 29.95], [-0.34, -1.05, 29.73], [-7.73, -12.03, 29.48], [-0.89, -0.56, 28.73], [-7.16, -11.72, 28.41], [-1.89, -1.14, 28.21], [-6.11, -12.3, 28.08], [-7.65, -10.84, 27.66], [-0.49, -14.53, 28.24], [-4.39, -14.57, 27.74], [-3.76, -10.69, 27.46], [-5.9, -1.08, 27.8], [-2.36, -12.32, 27.64], [-3.27, -11.74, 27.02], [-4.96, -0.51, 27.21], [-3.7, -12.24, 25.92], [-4.56, -0.94, 26.09], [-5.97, -3.23, 26.34], [-2.28, -14.51, 26.17], [-0.01, -1.29, 25.69], [-0.05, -13.21, 26.0], [-0.89, -2.11, 25.3], [-0.07, -13.08, 24.77], [-6.79, -12.78, 24.17], [-1.93, -1.66, 24.73], [-1.16, -13.22, 24.16], [-0.75, -3.32, 25.49]], "relaxed_positions_A": [[-1.95, -4.25, 6.86], [-3.89, -5.22, 7.4], [-1.94, -7.6, 7.4], [-1.95, -2.24, 7.79], [-3.89, -3.2, 8.46], [-3.89, -5.79, 9.56], [-1.95, -6.81, 10.21], [-1.95, -1.51, 10.44], [-3.89, -3.73, 10.6], [-1.94, -4.73, 11.26], [-1.95, -7.27, 12.41], [-1.95, -0.79, 13.14], [-3.89, -2.98, 13.3], [-1.95, -5.18, 13.46], [-3.89, -6.22, 14.19], [-1.95, -1.26, 15.42], [-3.89, -2.3, 16.16], [-1.95, -4.5, 16.31], [-3.89, -6.69, 16.47], [-3.89, -0.21, 17.2], [-3.9, -2.76, 18.41], [-1.97, -3.81, 19.15], [-3.91, -6.02, 19.32], [-3.9, -0.68, 19.48], [-1.99, -1.73, 20.21], [-2.05, -4.35, 21.37], [-3.99, -5.29, 22.14], [-5.84, -7.55, 22.36], [-2.02, -2.26, 22.47], [-3.98, -3.27, 23.17], [-0.0, -11.77, 6.86], [-1.95, -12.74, 7.4], [-7.78, -0.08, 7.4], [-0.0, -9.75, 7.79], [-1.95, -10.72, 8.46], [-1.94, -13.31, 9.56], [-0.0, -14.33, 10.21], [-0.0, -9.03, 10.44], [-1.94, -11.25, 10.6], [-7.78, -12.24, 11.26], [0.0, -14.79, 12.41], [-7.78, -8.31, 13.14], [-1.95, -10.5, 13.3], [0.0, -12.7, 13.46], [-1.95, -13.74, 14.19], [0.0, -8.78, 15.42], [-1.95, -9.82, 16.16], [0.0, -12.01, 16.31], [-1.95, -14.21, 16.47], [-1.95, -7.73, 17.2], [-1.94, -10.28, 18.43], [-7.77, -11.32, 19.15], [-1.94, -13.51, 19.33], [-1.96, -8.2, 19.49], [-7.81, -9.23, 20.24], [-7.67, -11.8, 21.4], [-1.88, -12.83, 22.1], [-3.83, -14.94, 22.72], [-7.74, -9.75, 22.49], [-1.9, -10.76, 22.97], [-5.84, -4.25, 6.86], [-0.0, -5.22, 7.4], [-5.84, -7.6, 7.4], [-5.84, -2.24, 7.79], [0.0, -3.2, 8.46], [-7.78, -5.79, 9.56], [-5.84, -6.81, 10.21], [-5.84, -1.51, 10.44], [-7.78, -3.73, 10.6], [-5.84, -4.73, 11.26], [-5.84, -7.27, 12.41], [-5.84, -0.79, 13.14], [0.0, -2.98, 13.3], [-5.84, -5.18, 13.46], [-7.78, -6.22, 14.19], [-5.84, -1.26, 15.42], [-7.78, -2.3, 16.16], [-5.84, -4.5, 16.31], [0.0, -6.69, 16.47], [-7.78, -0.21, 17.2], [-0.01, -2.78, 18.43], [-5.84, -3.81, 19.12], [-0.03, -6.02, 19.32], [-0.0, -0.7, 19.5], [-5.8, -1.73, 20.21], [-5.87, -4.31, 21.33], [-0.03, -5.31, 22.09], [-2.05, -7.48, 22.61], [-5.9, -2.24, 22.46], [-0.07, -3.25, 22.9], [-3.89, -11.77, 6.86], [-5.84, -12.74, 7.4], [-3.89, -0.08, 7.4], [-3.89, -9.75, 7.79], [-5.84, -10.72, 8.46], [-5.84, -13.31, 9.56], [-3.89, -14.33, 10.21], [-3.89, -9.03, 10.44], [-5.84, -11.25, 10.6], [-3.89, -12.24, 11.26], [-3.89, -14.79, 12.41], [-3.89, -8.31, 13.14], [-5.84, -10.5, 13.3], [-3.89, -12.7, 13.46], [-5.84, -13.74, 14.19], [-3.89, -8.78, 15.42], [-5.84, -9.82, 16.16], [-3.89, -12.01, 16.31], [-5.84, -14.21, 16.47], [-5.84, -7.73, 17.2], [-5.84, -10.28, 18.44], [-3.89, -11.33, 19.15], [-5.82, -13.53, 19.33], [-5.84, -8.19, 19.51], [-3.88, -9.26, 20.22], [-3.91, -11.84, 21.39], [-5.81, -12.86, 22.17], [-7.75, -15.06, 22.2], [-3.86, -9.77, 22.45], [-5.75, -10.76, 23.35], [-3.88, -7.67, 43.53], [-4.15, -3.9, 43.53], [-5.68, -8.86, 43.26], [-2.35, -5.1, 43.27], [-3.47, -4.72, 42.9], [-4.55, -8.49, 42.9], [-3.95, -5.2, 41.81], [-4.06, -8.98, 41.82], [-5.89, -10.9, 41.59], [-2.14, -7.13, 41.59], [-0.48, -9.41, 41.62], [-7.56, -5.65, 41.63], [-0.91, -9.82, 40.52], [-7.13, -6.06, 40.52], [-6.16, -5.49, 39.97], [-1.88, -9.24, 39.97], [-7.67, -7.03, 39.96], [-0.37, -10.8, 39.96], [-4.27, -10.78, 39.46], [-3.77, -7.01, 39.47], [-2.24, -5.48, 39.41], [-5.8, -9.24, 39.41], [-3.26, -6.02, 38.91], [-4.78, -9.78, 38.91], [-3.75, -5.56, 37.86], [-4.29, -9.31, 37.87], [-5.96, -7.13, 37.73], [-2.07, -10.89, 37.73], [-0.41, -8.7, 37.6], [-7.63, -4.94, 37.6], [-0.87, -8.28, 36.52], [-7.16, -4.53, 36.51], [-1.76, -8.95, 35.93], [-6.28, -5.2, 35.93], [-7.57, -3.46, 36.0], [-0.46, -7.22, 36.0], [-4.37, -7.21, 35.57], [-3.66, -3.45, 35.57], [-5.64, -8.96, 35.64], [-2.38, -5.2, 35.63], [-3.26, -4.53, 35.05], [-4.76, -8.29, 35.05], [-3.73, -4.94, 33.96], [-4.29, -8.7, 33.96], [-5.96, -10.89, 33.84], [-2.07, -7.14, 33.84], [-0.39, -9.31, 33.7], [-7.63, -5.57, 33.71], [-0.86, -9.73, 32.62], [-7.17, -5.98, 32.62], [-6.28, -5.31, 32.05], [-1.74, -9.07, 32.04], [-7.57, -7.05, 32.1], [-0.46, -10.8, 32.1], [-4.36, -10.81, 31.67], [-3.67, -7.04, 31.68], [-2.4, -5.3, 31.74], [-5.64, -9.06, 31.75], [-3.28, -5.97, 31.16], [-4.76, -9.73, 31.16], [-3.75, -5.56, 30.07], [-4.29, -9.31, 30.08], [-5.96, -7.13, 29.94], [-2.07, -10.89, 29.94], [-0.32, -8.69, 29.72], [-0.06, -5.15, 29.78], [-0.81, -8.3, 28.63], [-7.18, -4.51, 28.92], [-1.84, -8.86, 28.17], [-6.02, -4.89, 28.63], [-7.67, -3.52, 28.36], [-0.26, -7.39, 27.98], [-4.27, -7.24, 27.69], [-3.35, -3.7, 27.67], [-5.77, -8.8, 27.61], [-1.92, -5.32, 27.54], [-2.85, -4.68, 27.05], [-4.85, -8.15, 27.07], [-3.35, -5.0, 25.94], [-4.5, -8.43, 25.89], [-5.89, -10.83, 25.83], [-2.02, -7.34, 25.81], [-0.28, -9.27, 25.15], [-6.54, -6.01, 26.17], [-1.14, -10.18, 25.49], [-6.83, -5.76, 24.99], [-6.05, -5.09, 24.27], [-2.33, -9.87, 25.59], [-0.14, -6.13, 24.5], [-0.72, -11.31, 25.73], [-3.88, -15.19, 43.53], [-4.15, -11.41, 43.53], [-5.68, -1.35, 43.26], [-2.35, -12.61, 43.27], [-3.47, -12.24, 42.9], [-4.55, -0.98, 42.9], [-3.95, -12.72, 41.81], [-4.06, -1.46, 41.82], [-5.89, -3.38, 41.59], [-2.14, -14.65, 41.59], [-0.48, -1.89, 41.62], [-7.56, -13.17, 41.63], [-0.91, -2.3, 40.52], [-7.13, -13.58, 40.52], [-6.16, -13.01, 39.97], [-1.88, -1.73, 39.97], [-7.67, -14.55, 39.96], [-0.37, -3.28, 39.96], [-4.27, -3.26, 39.46], [-3.77, -14.53, 39.47], [-2.24, -13.0, 39.41], [-5.8, -1.72, 39.41], [-3.26, -13.54, 38.91], [-4.78, -2.26, 38.91], [-3.75, -13.08, 37.86], [-4.29, -1.8, 37.87], [-5.96, -14.65, 37.73], [-2.07, -3.37, 37.73], [-0.41, -1.18, 37.6], [-7.63, -12.46, 37.6], [-0.87, -0.76, 36.52], [-7.16, -12.05, 36.51], [-1.76, -1.43, 35.93], [-6.28, -12.72, 35.93], [-7.57, -10.98, 36.0], [-0.46, -14.73, 36.0], [-4.37, -14.73, 35.57], [-3.66, -10.97, 35.57], [-5.64, -1.45, 35.64], [-2.38, -12.72, 35.63], [-3.26, -12.04, 35.05], [-4.76, -0.77, 35.05], [-3.73, -12.46, 33.96], [-4.29, -1.18, 33.96], [-5.96, -3.37, 33.84], [-2.07, -14.65, 33.84], [-0.39, -1.79, 33.7], [-7.63, -13.08, 33.71], [-0.86, -2.21, 32.62], [-7.17, -13.5, 32.62], [-6.28, -12.83, 32.05], [-1.74, -1.55, 32.04], [-7.57, -14.57, 32.1], [-0.46, -3.28, 32.1], [-4.36, -3.29, 31.67], [-3.67, -14.56, 31.68], [-2.4, -12.81, 31.74], [-5.64, -1.54, 31.75], [-3.28, -13.49, 31.16], [-4.76, -2.21, 31.16], [-3.75, -13.08, 30.07], [-4.29, -1.8, 30.08], [-5.96, -14.65, 29.94], [-2.07, -3.37, 29.94], [-0.3, -1.32, 29.79], [-7.68, -12.42, 29.75], [-0.89, -0.75, 28.84], [-7.16, -11.97, 28.69], [-1.88, -1.31, 28.29], [-6.2, -12.58, 28.16], [-7.61, -10.93, 28.18], [-0.5, -14.68, 28.45], [-4.45, -14.79, 27.78], [-3.83, -11.01, 27.73], [-5.88, -1.37, 27.8], [-2.34, -12.58, 27.71], [-3.33, -12.01, 27.19], [-4.91, -0.8, 27.28], [-3.81, -12.46, 26.11], [-4.37, -1.28, 26.25], [-5.54, -3.59, 26.33], [-2.37, -14.71, 26.13], [0.84, -1.84, 25.07], [0.19, -14.28, 26.02], [-0.3, -2.35, 25.27], [0.13, -13.62, 24.98], [-6.62, -13.07, 24.52], [-1.33, -1.69, 24.97], [-0.98, -13.47, 24.41], [-0.39, -3.48, 25.76]], "largest_force_eV_per_A": 0.211}, "notes_on_the_results": {"warnings": ["The joined cell has rearranged, moving an atom of O in SrN₂O₆ by 1.7 Å, and another search could end elsewhere.", "In the joined cell, through much of the slab of SrN₂O₆, some distances between neighbours have changed by about 0.3 Å beyond any strain, so it may no longer have the structure that is named."]}, "run_times": ["structure search with the learned potential PET-MAD and D3 (300 atoms): 1,695 s on 16 vCPUs (AMD EPYC).", "r²SCAN+rVV10 potentials and edges of a bulk crystal in our DFT code, 2 runs (5 to 36 atoms): 6 to 7 s each on 16 vCPUs (AMD EPYC).", "HSE06 band edges of a bulk crystal in our DFT code (5 atoms): 22 s on 16 vCPUs (AMD EPYC).", "HSE06 band edges of a bulk crystal in our DFT code (36 atoms): 16 s on 60 vCPUs (AMD EPYC).", "r²SCAN+rVV10 relaxation of a slab in our DFT code, 5 runs (120 to 300 atoms): 159 to 3,880 s each on 16 vCPUs (AMD EPYC, Intel Xeon).", "r²SCAN+rVV10 single point of a slab in our DFT code (300 atoms): 257 s on 60 vCPUs (Intel Xeon).", "r²SCAN+rVV10 single point of a slab in our DFT code, 2 runs (120 to 180 atoms): 124 to 192 s each on 16 vCPUs (Intel Xeon)."]}